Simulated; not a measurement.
{"material": "F-43m GaSb(110) on P-3m1 TiS₂(0001)", "family": "junctions of semiconductors and insulators", "design": {"substrate": "TiS2", "film": "GaSb", "fit": 1}, "method": "One abrupt interface between two stoichiometric slabs in vacuum, at 0 K, with the film strained to the substrate. Indices are on the axes of each space group's standard setting. Each crystal was relaxed beforehand in r²SCAN+rVV10 in VASP. The learned potential PET-MAD ranked its faces and endings, and with D3 chose the arrangement, and but for magnetic metals and some other magnets set the film's thinning and inner displacements and each slab's far face, which DFT holds as they are. r²SCAN+rVV10 in our DFT code (PAW, 480 eV, dipole correction) relaxed up to 6 Å on each side of the interface, and the same atoms of each slab alone, for up to three pairs of endings. The values are those of the pair with the highest work of separation less the cost of its two cuts, which is the potential's less what the bare slabs gain in DFT. Band edges are those of the unstrained bulk crystals in HSE06, plus any spin–orbit shift from r²SCAN in VASP, lined up by the atoms' potentials in each slab's middle, and followed to the interface along any field there.", "check_against_measurements": {"summary": "The valence offsets were compared with published measurements on 103 pairs, whatever face was measured, and the conduction offsets on 40, many of them derived from measured gaps. They were 0.91 and 0.93 eV off (root mean square). Half of the valence offsets were within 0.38 eV, but 19 missed by over 1 eV, and the worst by 3.9 eV. Sorted afterwards, those with a face that is said to be made neutral by a partly filled plane, or with a warning of a field, did no better than predicting no change, and those with a gap of over 6 eV were about 1.2 eV off. The work and the dipole are unchecked. About a fifth of the library was added after this comparison: most of its magnets, ordered alloys and semimetals, every crystal of over 24 atoms, and those with Pr, Nd or a noble gas.", "properties": {"valence offset": {"bar": "missed, with a mean error in a change of 0.92 eV, against a bar of 0.35 and 1.76 for predicting no change", "least_change_taken_as_resolved": "0.95 eV"}, "conduction offset": {"bar": "missed, with a mean error in a change of 0.70 eV, against a bar of 0.35 and 1.42 for predicting no change", "least_change_taken_as_resolved": "0.95 eV"}}}, "known_limit": "Our DFT code often warns that a k-mesh, which is shifted off Γ, lacks the crystal's symmetry. For 107 bulk crystals with that warning, the HSE06 gaps were within 0.1 eV of VASP's. Its effect on the slabs is untested.", "warnings": ["Nothing tests how far the two crystals would react in time, or whether this interface could be grown. Other faces, endings or oxygen contents can give very different values."], "caution": "Some of these results are doubtful; see the notes after them.", "substrate": {"formula": "TiS2", "space_group": "P-3m1", "lattice_lengths_A": [3.412, 3.412, 5.724], "face": "(0001)", "cells_in_the_ending": 1, "outer_planes_before_relaxing": "S, Ti at 1.4 Å, S at 2.8 Å", "on_the_relaxed_bare_face": "each element's outermost atom lies at a depth of 0.0 Å for S and 1.4 Å for Ti", "hse06_gap_eV": 0.61, "r2scan_rvv10_gap_without_spin_orbit_coupling_eV": 0.12, "spin_orbit_coupling_included": false, "bare_ionisation_energy_eV": 6.28, "bare_electron_affinity_eV": 5.67}, "film": {"formula": "GaSb", "space_group": "F-43m", "lattice_lengths_A": [6.11, 6.11, 6.11], "face": "(110)", "cells_in_the_ending": 1, "outer_planes_before_relaxing": "GaSb, GaSb at 2.2 Å", "on_the_relaxed_bare_face": "each element's outermost atom lies at a depth of 0.0 Å for Sb and 0.8 Å for Ga", "note": "The lattice lengths are the unstrained crystal's, and the bare levels the strained film's.", "hse06_gap_eV": 0.61, "r2scan_rvv10_gap_without_spin_orbit_coupling_eV": 0.49, "spin_orbit_coupling_included": true, "bare_ionisation_energy_eV": 4.51, "bare_electron_affinity_eV": 3.89}, "fit": "4 cells of GaSb(110) on 10 of TiS₂(0001), with [001] along [1-100], in 100.8 Å² and 208 atoms; the film is strained by −1.3% and −3.3% in the plane and +1.7% along its normal", "values": {"valence_offset_eV": 0.25, "conduction_offset_eV": 0.25, "work_of_separation_J_per_m2": 0.27, "shortest_distance_across_A": 2.36, "interface_dipole_eV": -1.52, "alignment": "staggered (type II), with the lower conduction edge in TiS₂ and the higher valence edge in GaSb"}, "standard_errors": {}, "definitions": {"valence_offset_eV": "The film's valence edge less the substrate's.", "conduction_offset_eV": "The film's conduction edge less the substrate's.", "work_of_separation_J_per_m2": "The energy to part the interface into two relaxed slabs, with the film still strained.", "shortest_distance_across_A": "The shortest distance between an atom of the substrate and one of the film.", "interface_dipole_eV": "How far joining raises the film's levels against the substrate's, from where a common vacuum level puts them."}, "search": ["the learned potential PET-MAD, with D3's dispersion, relaxed 32 placings, and has a work of separation of 0.40 J/m² for this one", "TiS₂ ends, before relaxing and in one cell of its face, in S, Ti at 1.4 Å, S at 2.8 Å", "GaSb ends, before relaxing and in one cell of its face, in GaSb, GaSb at 2.2 Å"], "other_endings": [], "bonding": "shortest distance across 2.36 Å (Ga–S, the film's atom first); contacts within 1.17 times their covalent radii and 0.7 Å of both atoms' shortest: Ga–S 3.0 per nm² at 2.36–2.47 Å, Sb–S 2.0 per nm² at 2.66–2.68 Å", "structure": {"cell_A": [[0.0, 5.91, 0.0], [-17.061, 0.0, 0.0], [0.0, 0.0, 60.48]], "symbols": "S Ti S S Ti S S Ti S S Ti S S Ti S S Ti S S Ti S S Ti S S Ti S S Ti S S Ti S S Ti S S Ti S S Ti S S Ti S S Ti S S Ti S S Ti S S Ti S S Ti S S Ti S S Ti S S Ti S S Ti S S Ti S S Ti S S Ti S S Ti S S Ti S S Ti S S Ti S S Ti S S Ti S S Ti S S Ti S S Ti S S Ti S S Ti S S Ti S S Ti S Ga Sb Ga Sb Ga Sb Ga Sb Ga Sb Ga Sb Ga Sb Ga Sb Ga Sb Ga Sb Ga Sb Ga Sb Ga Sb Ga Sb Ga Sb Ga Sb Ga Sb Ga Sb Ga Sb Ga Sb Ga Sb Ga Sb Ga Sb Ga Sb Ga Sb Ga Sb Ga Sb Ga Sb Ga Sb Ga Sb Ga Sb Ga Sb Ga Sb Ga Sb Ga Sb Ga Sb Ga Sb Ga Sb Ga Sb Ga Sb Ga Sb Ga Sb Ga Sb Ga Sb", "substrate_atoms": 120, "positions_from_the_learned_potential_A": [[-11.94, 0.98, 7.82], [-13.65, 5.9, 9.23], [-13.65, 1.97, 10.64], [-11.94, 0.98, 13.55], [-13.65, 0.0, 14.95], [-13.65, 1.97, 16.36], [-11.94, 0.98, 19.27], [-13.65, 0.0, 20.68], [-13.65, 1.97, 22.08], [-11.85, 1.0, 24.95], [-13.68, 0.02, 26.22], [-13.71, 1.97, 27.7], [-13.65, 3.93, 7.82], [-15.36, 2.94, 9.23], [-15.36, 4.92, 10.64], [-13.65, 3.94, 13.55], [-15.35, 2.96, 14.95], [-15.35, 4.93, 16.36], [-13.65, 3.94, 19.27], [-15.35, 2.96, 20.68], [-15.35, 4.93, 22.08], [-13.61, 3.95, 24.86], [-15.35, 2.99, 26.25], [-15.35, 4.96, 27.66], [-8.53, 0.98, 7.82], [-10.24, 5.9, 9.23], [-10.24, 1.97, 10.64], [-8.53, 0.98, 13.55], [-10.24, 0.0, 14.95], [-10.24, 1.97, 16.36], [-8.53, 0.98, 19.27], [-10.24, 0.0, 20.68], [-10.24, 1.97, 22.08], [-8.47, 0.99, 25.23], [-10.32, 0.0, 26.44], [-10.4, 1.97, 28.0], [-10.24, 3.93, 7.82], [-11.95, 2.94, 9.23], [-11.94, 4.92, 10.64], [-10.24, 3.94, 13.55], [-11.94, 2.96, 14.95], [-11.94, 4.93, 16.36], [-10.24, 3.94, 19.27], [-11.94, 2.96, 20.68], [-11.94, 4.93, 22.08], [-10.15, 3.93, 25.09], [-12.02, 2.99, 26.32], [-12.04, 4.94, 27.72], [-5.12, 0.98, 7.82], [-6.83, 5.9, 9.23], [-6.83, 1.97, 10.64], [-5.12, 0.98, 13.55], [-6.82, 0.0, 14.95], [-6.82, 1.97, 16.36], [-5.12, 0.98, 19.27], [-6.82, 0.0, 20.68], [-6.82, 1.97, 22.08], [-5.17, 0.99, 25.23], [-6.82, 5.88, 26.65], [-6.82, 1.96, 28.13], [-6.83, 3.93, 7.82], [-8.54, 2.94, 9.23], [-8.53, 4.92, 10.64], [-6.82, 3.94, 13.55], [-8.53, 2.96, 14.95], [-8.53, 4.93, 16.36], [-6.82, 3.94, 19.27], [-8.53, 2.96, 20.68], [-8.53, 4.93, 22.08], [-6.82, 3.92, 25.27], [-8.58, 2.95, 26.59], [-8.62, 4.92, 28.01], [-1.71, 0.98, 7.82], [-3.42, 5.9, 9.23], [-3.41, 1.97, 10.64], [-1.71, 0.98, 13.55], [-3.41, 0.0, 14.95], [-3.41, 1.97, 16.36], [-1.71, 0.98, 19.27], [-3.41, 0.0, 20.68], [-3.41, 1.97, 22.08], [-1.79, 1.0, 24.94], [-3.33, 5.91, 26.44], [-3.25, 1.96, 28.0], [-3.41, 3.93, 7.82], [-5.12, 2.94, 9.23], [-5.12, 4.92, 10.64], [-3.41, 3.94, 13.55], [-5.12, 2.96, 14.95], [-5.12, 4.93, 16.36], [-3.41, 3.94, 19.27], [-5.12, 2.96, 20.68], [-5.12, 4.93, 22.08], [-3.5, 3.93, 25.09], [-5.06, 2.95, 26.59], [-5.02, 4.92, 28.01], [-15.36, 0.98, 7.82], [-0.0, 5.9, 9.23], [-0.0, 1.97, 10.64], [-15.35, 0.98, 13.55], [0.0, 0.0, 14.95], [-0.0, 1.97, 16.36], [-15.35, 0.98, 19.27], [0.0, 0.0, 20.68], [-0.0, 1.97, 22.08], [-15.35, 1.01, 24.83], [-17.03, 0.02, 26.21], [-17.0, 1.97, 27.7], [-0.0, 3.93, 7.82], [-1.71, 2.94, 9.23], [-1.71, 4.92, 10.64], [-17.06, 3.94, 13.55], [-1.71, 2.96, 14.95], [-1.71, 4.93, 16.36], [-17.06, 3.94, 19.27], [-1.71, 2.96, 20.68], [-1.71, 4.93, 22.08], [-0.03, 3.94, 24.86], [-1.62, 2.99, 26.32], [-1.6, 4.94, 27.72], [-11.1, 3.0, 51.86], [-8.97, 4.27, 52.66], [-8.95, 5.45, 50.27], [-11.09, 1.07, 50.11], [-6.82, 2.55, 47.94], [-8.95, 4.06, 47.99], [-8.96, 5.48, 45.77], [-6.82, 1.08, 45.77], [-6.82, 2.53, 43.57], [-8.96, 4.03, 43.57], [-8.96, 5.48, 41.37], [-6.82, 1.08, 41.37], [-6.82, 2.53, 39.18], [-8.96, 4.03, 39.18], [-8.96, 5.48, 36.98], [-6.82, 1.08, 36.98], [-6.82, 2.55, 34.78], [-8.97, 4.04, 34.79], [-8.96, 5.57, 32.65], [-6.82, 1.13, 32.56], [-6.82, 2.64, 30.38], [-8.96, 4.11, 30.48], [-15.37, 3.0, 51.86], [-13.23, 4.27, 52.66], [-13.22, 5.45, 50.27], [-15.35, 1.07, 50.11], [-11.09, 2.55, 47.94], [-13.22, 4.06, 47.99], [-13.22, 5.48, 45.77], [-11.09, 1.08, 45.77], [-11.09, 2.53, 43.57], [-13.22, 4.03, 43.57], [-13.22, 5.48, 41.37], [-11.09, 1.08, 41.37], [-11.09, 2.53, 39.18], [-13.22, 4.03, 39.18], [-13.22, 5.48, 36.98], [-11.09, 1.08, 36.98], [-11.09, 2.5, 34.75], [-13.21, 4.01, 34.81], [-13.14, 5.35, 32.55], [-11.1, 1.11, 32.48], [-11.13, 2.63, 30.26], [-13.29, 4.12, 30.24], [-2.57, 3.0, 51.86], [-0.44, 4.27, 52.66], [-0.42, 5.45, 50.27], [-2.56, 1.07, 50.11], [-15.35, 2.55, 47.94], [-0.42, 4.06, 47.99], [-0.43, 5.48, 45.77], [-15.35, 1.08, 45.77], [-15.35, 2.53, 43.57], [-0.43, 4.03, 43.57], [-0.43, 5.48, 41.37], [-15.35, 1.08, 41.37], [-15.35, 2.53, 39.18], [-0.43, 4.03, 39.18], [-0.43, 5.48, 36.98], [-15.35, 1.08, 36.98], [-15.35, 2.5, 34.78], [-0.43, 4.01, 34.81], [-0.5, 5.35, 32.55], [-15.35, 0.87, 32.71], [-15.36, 2.74, 30.96], [-0.36, 4.12, 30.24], [-6.84, 3.0, 51.86], [-4.7, 4.27, 52.66], [-4.69, 5.45, 50.27], [-6.82, 1.07, 50.11], [-2.56, 2.55, 47.94], [-4.69, 4.06, 47.99], [-4.69, 5.48, 45.77], [-2.56, 1.08, 45.77], [-2.56, 2.53, 43.57], [-4.69, 4.03, 43.57], [-4.69, 5.48, 41.37], [-2.56, 1.08, 41.37], [-2.56, 2.53, 39.18], [-4.69, 4.03, 39.18], [-4.69, 5.48, 36.98], [-2.56, 1.08, 36.98], [-2.55, 2.49, 34.75], [-4.67, 4.04, 34.79], [-4.68, 5.57, 32.66], [-2.54, 1.11, 32.48], [-2.52, 2.63, 30.27], [-4.68, 4.12, 30.48]], "relaxed_positions_A": [[-11.94, 0.98, 7.82], [-13.65, 5.9, 9.23], [-13.65, 1.97, 10.64], [-11.94, 0.98, 13.55], [-13.65, 0.0, 14.95], [-13.65, 1.97, 16.36], [-11.94, 0.98, 19.27], [-13.65, 0.0, 20.68], [-13.65, 1.97, 22.08], [-11.85, 1.0, 24.94], [-13.67, 0.02, 26.23], [-13.71, 1.97, 27.69], [-13.65, 3.93, 7.82], [-15.36, 2.94, 9.23], [-15.36, 4.92, 10.64], [-13.65, 3.94, 13.55], [-15.35, 2.96, 14.95], [-15.35, 4.93, 16.36], [-13.65, 3.94, 19.27], [-15.35, 2.96, 20.68], [-15.35, 4.93, 22.08], [-13.61, 3.95, 24.85], [-15.35, 2.97, 26.22], [-15.35, 4.95, 27.64], [-8.53, 0.98, 7.82], [-10.24, 5.9, 9.23], [-10.24, 1.97, 10.64], [-8.53, 0.98, 13.55], [-10.24, 0.0, 14.95], [-10.24, 1.97, 16.36], [-8.53, 0.98, 19.27], [-10.24, 0.0, 20.68], [-10.24, 1.97, 22.08], [-8.47, 1.01, 25.25], [-10.29, -0.02, 26.45], [-10.41, 1.97, 27.99], [-10.24, 3.93, 7.82], [-11.95, 2.94, 9.23], [-11.94, 4.92, 10.64], [-10.24, 3.94, 13.55], [-11.94, 2.96, 14.95], [-11.94, 4.93, 16.36], [-10.24, 3.94, 19.27], [-11.94, 2.96, 20.68], [-11.94, 4.93, 22.08], [-10.16, 3.93, 25.08], [-12.01, 2.98, 26.31], [-12.04, 4.95, 27.71], [-5.12, 0.98, 7.82], [-6.83, 5.9, 9.23], [-6.83, 1.97, 10.64], [-5.12, 0.98, 13.55], [-6.82, 0.0, 14.95], [-6.82, 1.97, 16.36], [-5.12, 0.98, 19.27], [-6.82, 0.0, 20.68], [-6.82, 1.97, 22.08], [-5.17, 1.02, 25.23], [-6.81, 5.87, 26.65], [-6.82, 1.97, 28.12], [-6.83, 3.93, 7.82], [-8.54, 2.94, 9.23], [-8.53, 4.92, 10.64], [-6.82, 3.94, 13.55], [-8.53, 2.96, 14.95], [-8.53, 4.93, 16.36], [-6.82, 3.94, 19.27], [-8.53, 2.96, 20.68], [-8.53, 4.93, 22.08], [-6.82, 3.93, 25.25], [-8.57, 3.0, 26.58], [-8.62, 4.94, 28.02], [-1.71, 0.98, 7.82], [-3.42, 5.9, 9.23], [-3.41, 1.97, 10.64], [-1.71, 0.98, 13.55], [-3.41, 0.0, 14.95], [-3.41, 1.97, 16.36], [-1.71, 0.98, 19.27], [-3.41, 0.0, 20.68], [-3.41, 1.97, 22.08], [-1.79, 1.01, 24.94], [-3.36, 5.89, 26.45], [-3.23, 1.97, 27.99], [-3.41, 3.93, 7.82], [-5.12, 2.94, 9.23], [-5.12, 4.92, 10.64], [-3.41, 3.94, 13.55], [-5.12, 2.96, 14.95], [-5.12, 4.93, 16.36], [-3.41, 3.94, 19.27], [-5.12, 2.96, 20.68], [-5.12, 4.93, 22.08], [-3.48, 3.93, 25.08], [-5.07, 3.01, 26.58], [-5.01, 4.94, 28.01], [-15.36, 0.98, 7.82], [-0.0, 5.9, 9.23], [-0.0, 1.97, 10.64], [-15.35, 0.98, 13.55], [0.0, 0.0, 14.95], [0.0, 1.97, 16.36], [-15.35, 0.98, 19.27], [0.0, 0.0, 20.68], [0.0, 1.97, 22.08], [-15.35, 1.02, 24.82], [-17.04, 0.02, 26.22], [-17.0, 1.97, 27.69], [-0.0, 3.93, 7.82], [-1.71, 2.94, 9.23], [-1.71, 4.92, 10.64], [-17.06, 3.94, 13.55], [-1.71, 2.96, 14.95], [-1.71, 4.93, 16.36], [-17.06, 3.94, 19.27], [-1.71, 2.96, 20.68], [-1.71, 4.93, 22.08], [-0.03, 3.95, 24.85], [-1.64, 2.98, 26.3], [-1.6, 4.95, 27.71], [-11.1, 2.97, 51.88], [-8.96, 4.25, 52.67], [-8.95, 5.43, 50.28], [-11.08, 1.05, 50.13], [-6.82, 2.52, 47.96], [-8.95, 4.04, 48.0], [-8.95, 5.46, 45.78], [-6.82, 1.06, 45.78], [-6.82, 2.51, 43.59], [-8.95, 4.01, 43.59], [-8.95, 5.46, 41.39], [-6.82, 1.06, 41.39], [-6.82, 2.51, 39.19], [-8.95, 4.01, 39.19], [-8.95, 5.46, 36.99], [-6.82, 1.06, 36.99], [-6.82, 2.54, 34.79], [-8.97, 4.02, 34.8], [-8.97, 5.56, 32.67], [-6.82, 1.1, 32.57], [-6.81, 2.62, 30.38], [-8.96, 4.07, 30.51], [-15.36, 2.97, 51.88], [-13.23, 4.25, 52.67], [-13.21, 5.43, 50.28], [-15.35, 1.05, 50.13], [-11.08, 2.52, 47.96], [-13.22, 4.04, 48.0], [-13.22, 5.46, 45.78], [-11.08, 1.06, 45.78], [-11.08, 2.51, 43.59], [-13.22, 4.01, 43.59], [-13.22, 5.46, 41.39], [-11.08, 1.06, 41.39], [-11.08, 2.51, 39.19], [-13.22, 4.01, 39.19], [-13.22, 5.46, 36.99], [-11.08, 1.06, 36.99], [-11.09, 2.48, 34.76], [-13.2, 3.99, 34.83], [-13.13, 5.33, 32.57], [-11.11, 1.1, 32.49], [-11.14, 2.63, 30.25], [-13.31, 4.1, 30.26], [-2.57, 2.97, 51.88], [-0.43, 4.25, 52.67], [-0.42, 5.43, 50.28], [-2.55, 1.05, 50.13], [-15.35, 2.52, 47.96], [-0.42, 4.04, 48.0], [-0.42, 5.46, 45.78], [-15.35, 1.06, 45.78], [-15.35, 2.51, 43.59], [-0.42, 4.01, 43.59], [-0.42, 5.46, 41.39], [-15.35, 1.06, 41.39], [-15.35, 2.51, 39.19], [-0.42, 4.01, 39.19], [-0.42, 5.46, 36.99], [-15.35, 1.06, 36.99], [-15.35, 2.48, 34.79], [-0.44, 3.99, 34.83], [-0.5, 5.32, 32.57], [-15.35, 0.82, 32.74], [-15.35, 2.72, 31.03], [-0.33, 4.09, 30.26], [-6.83, 2.97, 51.88], [-4.7, 4.25, 52.67], [-4.68, 5.43, 50.28], [-6.82, 1.05, 50.13], [-2.55, 2.52, 47.96], [-4.68, 4.04, 48.0], [-4.69, 5.46, 45.78], [-2.55, 1.06, 45.78], [-2.55, 2.51, 43.59], [-4.69, 4.01, 43.59], [-4.69, 5.46, 41.39], [-2.55, 1.06, 41.39], [-2.55, 2.51, 39.19], [-4.69, 4.01, 39.19], [-4.69, 5.46, 36.99], [-2.55, 1.06, 36.99], [-2.55, 2.48, 34.76], [-4.67, 4.01, 34.81], [-4.67, 5.55, 32.69], [-2.53, 1.1, 32.49], [-2.51, 2.63, 30.26], [-4.67, 4.08, 30.52]], "largest_force_eV_per_A": 0.018}, "notes_on_the_results": {"warnings": ["The joined cell has next to no gap in r²SCAN, so the offsets depend on how the states there are filled."]}, "run_times": ["structure search with the learned potential PET-MAD and D3 (208 atoms): 225 s on 16 vCPUs (AMD EPYC).", "r²SCAN+rVV10 potentials and edges of a bulk crystal in our DFT code, 2 runs (2 to 3 atoms): 4 to 9 s each on 16 vCPUs (AMD EPYC, Intel Xeon).", "HSE06 band edges of a bulk crystal in our DFT code, 2 runs (2 to 3 atoms): 8 to 12 s each on 16 vCPUs (AMD EPYC, Intel Xeon).", "r²SCAN+rVV10 relaxation of a slab in our DFT code, 3 runs (88 to 208 atoms): 47 to 1,076 s each on 16 vCPUs (AMD EPYC).", "r²SCAN+rVV10 single point of a slab in our DFT code, 3 runs (88 to 208 atoms): 39 to 679 s each on 16 vCPUs (AMD EPYC, Intel Xeon)."]}